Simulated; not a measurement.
{"formula": "KNa2AlO3", "space_group": "Pnma", "property": "Bader charges", "method": {"name": "r²SCAN, with Bader's analysis of the density", "program": "our DFT code", "known_error": "In our tests on over 100 crystals, our DFT code's and VASP's mean charges of an element differed by 0.01 e in the median, and by about 0.3 e at most, in perchlorates, where our DFT code's match a calculation with all the electrons."}, "notes": ["A Bader charge is not an oxidation state: in a salt it's usually smaller, and in an alloy it also counts how the atoms share the space.", "Our own script averages the atoms' charges, and gives any maximum of the density on a bond between two like atoms of a non-metal or metalloid to those atoms.", "The remaining notes are on the crystal's structure and ground state.", "The gap in r²SCAN is typically 20 to 30% too narrow, by our tests."], "values": {"mean_charges_e": {"K": 0.8, "Na": 0.86, "Al": 2.54, "O": -1.68}, "mean_basin_volumes_Å3": {"K": 19.0, "Na": 8.6, "Al": 3.5, "O": 19.0}}, "structure": {"cell": {"a": 6.453, "b": 5.893, "c": 10.172}, "sites": [["K", "4c", 0.1504, 0.25, 0.4813], ["Na", "8d", 0.0062, 0.0051, 0.7667], ["Al", "4c", 0.1581, 0.25, 0.005], ["O", "4a", 0, 0, 0], ["O", "4c", 0.2854, 0.25, 0.157], ["O", "4c", 0.3092, 0.25, 0.8617]], "relaxed_in": "r²SCAN", "starting_structure": "a guess, made by putting other elements into another crystal's structure, and relaxing or resizing it with learned potentials"}, "ground_state": {"method": "r²SCAN", "program": "our DFT code", "energy_above_hull_meV_per_atom": 0, "magnetic_order": "none"}, "run_times": {"this_property": ["Our DFT code, r²SCAN single point with Bader charges (28 atoms, 108 k-points): 20 s on 16 vCPUs (Intel Xeon)."]}}